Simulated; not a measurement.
{"formula": "Ta2Pt", "space_group": "Fmmm", "property": "plasma frequency and Fermi velocity", "method": {"name": "r²SCAN", "program": "The DFT code and BoltzTraP2 26.3.1", "known_error": "In our tests on 28 metals, its plasma frequencies missed the measured ones by 13% in the median and were mostly too high, most of all in the magnets Fe and FeSn, at 1.7 and 2.6 times the measured."}, "notes": ["BoltzTraP2 interpolated the bands from 711 irreducible k-points. The sums over the Fermi surface are at 300 K, without spin–orbit coupling. The plasma frequency is Drude's, unscreened. All electrons are taken to have one mean free path λ, which isn't calculated. Correlations that make electrons heavier are left out."], "caution": "The crystal's structure or ground state is in some doubt; see the notes after the results.", "values": {"plasma_frequency_eV": 5.77, "rms_fermi_velocity_1e5_m_per_s": 4.94, "resistivity_times_mean_free_path_1e-16_ohm_m2": 7.91, "lowest_plasma_frequency_eV": 5.19, "highest_plasma_frequency_eV": 6.73, "resistivity_times_mean_free_path_along_best_axis_1e-16_ohm_m2": 5.53, "resistivity_times_mean_free_path_along_worst_axis_1e-16_ohm_m2": 10.8}, "structure": {"cell": {"a": 3.818, "b": 4.16, "c": 12.739}, "sites": [["Ta", "8i", 0, 0, 0.3384], ["Pt", "4a", 0, 0, 0]], "relaxed_in": "r²SCAN", "starting_structure": "a guess, made by putting other elements into a structure that a learned potential had relaxed, and scaling its cell"}, "ground_state": {"method": "r²SCAN", "program": "dft", "energy_above_hull_meV_per_atom": 70, "magnetic_order": "none"}, "notes_on_the_results": {"notes": ["The plasma frequency is 6.73 eV along a, 5.27 along c and 5.19 along b, with a root mean square of 5.77. On their own k-mesh, these sums have 0.88 states per eV and atom at the Fermi level.", "The resistivity times λ is 5.53 × 10⁻¹⁶ Ω m² along a, 9.46 along b and 10.8 along c, with a harmonic mean of 7.91.", "The remaining notes are on the crystal's structure and ground state.", "Another structure of this formula, one built by analogy with a form of Nb₂Pt, in space group P4_2/mnm, lies 65 meV per atom below the crystal."]}, "run_times": {"this_property": ["r²SCAN single point with band energies, 3 runs (3 atoms, 800 k-points): from 7 s (bands at 244 k-points) to 11 s (bands at 711 k-points) on 4 vCPUs (AMD EPYC), summing to 28 s.", "BoltzTraP2, band interpolation and Boltzmann transport, 2 runs (3 atoms, 4 bands): 15 s (244 irreducible k-points) and 17 s (711 irreducible k-points) on 4 vCPUs (AMD EPYC).", "Together these used 4.0 vCPU-minutes."]}}